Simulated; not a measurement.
{"material": "P6₃/mmc Zr(0001) on P2₁/c LaTaO₄(100)", "family": "metals on semiconductors and insulators", "design": {"substrate": "LaTaO4", "film": "Zr", "fit": 1}, "method": "One abrupt interface between two stoichiometric slabs in vacuum, at 0 K, with the film strained to the substrate. Indices are on the axes of each space group's standard setting. Each crystal was relaxed beforehand in r²SCAN+rVV10 in VASP. The learned potential PET-MAD ranked its faces and endings, and with D3 chose the arrangement, and but for magnetic metals and some other magnets set the film's thinning and inner displacements and each slab's far face, which DFT holds as they are. r²SCAN+rVV10 in our DFT code (PAW, 480 eV, dipole correction) relaxed up to 6 Å on each side of the interface, and the same atoms of each slab alone, for up to three pairs of endings. The values are those of the pair with the highest work of separation less the cost of its two cuts, which is the potential's less what the bare slabs gain in DFT. Band edges are those of the unstrained bulk crystals in HSE06, plus any spin–orbit shift from r²SCAN in VASP, lined up by the atoms' potentials in each slab's middle, and followed to the interface along any field there.", "check_against_measurements": {"summary": "The barriers were compared with published measurements on 249 pairs, whatever face was measured and with a pair's two barriers related by its measured gap, and were 0.45 eV off for electrons and 0.53 for holes (root mean square), with the largest misses on wide gaps. Their differences between two substrates under one metal beat predicting none, though for electrons only narrowly without the gaps of over 5 eV, but those between two metals on one substrate didn't: they were 0.44 eV off against 0.38, though 70% of those measured at 0.2 eV or more had the right sign. The works were compared with those of 62 pairs, mostly from liquid drops on ceramics or glass and then raised by 28% (the median by which the solid metals' calculated surface energies exceed their liquids' measured surface tensions), and were 0.76 J/m² too high on average, most of all on nitrides, SiC and diamond, and their differences were worse than predicting none (1.04 against 0.54 J/m²). The dipole is unchecked. Where two metals' barriers were calculated to differ by 0.65 eV or more, the measured difference was typically a third of that, so a ranking of metals is the calculation's, and may not hold in real contacts. The 25 electron barriers that were calculated at 0.6 eV or less, with 1.5 eV or more for holes, were 0.5 eV too low on average. About a fifth of the library was added after this comparison: most of its magnets, ordered alloys and semimetals, every crystal of over 24 atoms, and those with Pr, Nd or a noble gas. Eleven electron barriers with those metals, seven of them Cr's, were then 0.77 eV off, or 0.43 without Cr on BN, which was 2.2 eV too low. Three more were stopped unfinished.", "properties": {"electron barrier": {"bar": "missed, with an error in a change of substrate of 0.63 eV, against a bar of 0.40 and 1.31 for predicting no change", "least_change_taken_as_resolved": "0.65 eV"}, "hole barrier": {"bar": "missed, with an error in a change of substrate of 0.80 eV, against a bar of 0.40 and 1.71 for predicting no change", "least_change_taken_as_resolved": "0.8 eV"}}, "failed": {"a barrier's change between two metals on one substrate": "an error of 0.44 eV, against a bar of 0.40 and 0.38 for predicting no change", "work of separation": "an error in a change of 1.04 J/m², against a bar of 0.45 and 0.54 for predicting no change"}}, "known_limit": "Against measurements of liquid metals on crystals with a gap, this method's works of separation did worse than predicting no change. They are those of ideal, clean faces, and can be many times the measured ones, above all on diamond, SiC and nitrides.", "warnings": ["Nothing tests how far the two crystals would react in time, or whether this interface could be grown. Other faces, endings or oxygen contents can give very different values."], "caution": "Some of these results are doubtful; see the notes after them.", "substrate": {"formula": "LaTaO4", "space_group": "P2_1/c", "lattice_lengths_A": [7.617, 5.561, 7.799], "face": "(100)", "cells_in_the_ending": 1, "outer_planes_before_relaxing": "La₂O₂, O₂ at 0.3 Å, Ta₂O₂ at 1.6 Å, O₂ at 2.5 Å", "on_the_relaxed_bare_face": "each element's outermost atom lies at a depth of 0.0 Å for O, 0.6 Å for La and 1.4 Å for Ta", "hse06_gap_eV": 5.0, "r2scan_rvv10_gap_without_spin_orbit_coupling_eV": 3.98, "spin_orbit_coupling_included": true, "bare_ionisation_energy_eV": 7.08, "bare_electron_affinity_eV": 2.08}, "film": {"formula": "Zr", "space_group": "P6_3/mmc", "lattice_lengths_A": [3.236, 3.236, 5.14], "face": "(0001)", "cells_in_the_ending": 1, "outer_planes_before_relaxing": "Zr, Zr at 2.6 Å", "note": "The lattice lengths are the unstrained crystal's, and the bare levels the strained film's.", "bare_work_function_eV": 4.43}, "fit": "10 cells of Zr(0001) on 2 of LaTaO₄(100), with [1-100] along [010], in 86.7 Å² and 194 atoms; the film is strained by −0.8% and −3.6% in the plane and +1.4% along its normal", "values": {"electron_barrier_eV": 0.3, "hole_barrier_eV": 4.7, "work_of_separation_J_per_m2": 1.96, "shortest_distance_across_A": 2.15, "interface_dipole_eV": 2.06}, "standard_errors": {"electron_barrier_eV": 0.2, "hole_barrier_eV": 0.2, "interface_dipole_eV": 0.2}, "definitions": {"electron_barrier_eV": "The substrate's conduction edge less the Fermi level.", "hole_barrier_eV": "The Fermi level less the substrate's valence edge.", "work_of_separation_J_per_m2": "The energy to part the interface into two relaxed slabs, with the film still strained.", "shortest_distance_across_A": "The shortest distance between an atom of the substrate and one of the film.", "interface_dipole_eV": "How far joining raises the film's levels against the substrate's, from where a common vacuum level puts them.", "standard_errors": "Rough allowances for tied endings, a field in a slab, charge in r²SCAN's bands or a semimetal's gap on the k-mesh. They aren't statistical, and leave out the method's own error."}, "search": ["the learned potential PET-MAD, with D3's dispersion, relaxed 32 placings, and has a work of separation of 2.03 J/m² for this one", "LaTaO₄ ends, before relaxing and in one cell of its face, in La₂O₂, O₂ at 0.3 Å, Ta₂O₂ at 1.6 Å, O₂ at 2.5 Å", "Zr ends, before relaxing and in one cell of its face, in Zr, Zr at 2.6 Å"], "other_endings": [], "bonding": "shortest distance across 2.15 Å (Zr–O, the film's atom first); contacts within 1.17 times their covalent radii and 0.7 Å of both atoms' shortest: Zr–O 24.2 per nm² at 2.15–2.63 Å, Zr–La 1.2 per nm² at 3.18 Å", "structure": {"cell_A": [[5.561, 0.0, 0.0], [0.0, 15.598, 0.0], [0.0, 0.0, 46.08]], "symbols": "O O La La O O Ta Ta O O O O O O O O Ta Ta O O La La O O O O La La O O Ta Ta O O O O O O O O Ta Ta O O La La O O O O La La O O Ta Ta O O O O O O O O Ta Ta O O La La O O O O La La O O Ta Ta O O O O O O O O Ta Ta O O La La O O O O La La O O Ta Ta O O O O O O O O Ta Ta O O La La O O O O La La O O Ta Ta O O O O O O O O Ta Ta O O La La O O Zr Zr Zr Zr Zr Zr Zr Zr Zr Zr Zr Zr Zr Zr Zr Zr Zr Zr Zr Zr Zr Zr Zr Zr Zr Zr Zr Zr Zr Zr Zr Zr Zr Zr Zr Zr Zr Zr Zr Zr Zr Zr Zr Zr Zr Zr Zr Zr Zr Zr", "substrate_atoms": 144, "positions_from_the_learned_potential_A": [[0.04, 1.83, 6.73], [2.74, 5.72, 6.73], [4.11, 3.58, 7.35], [4.24, 7.48, 7.35], [2.84, 1.55, 7.05], [5.5, 5.45, 7.05], [1.31, 1.71, 8.16], [1.47, 5.61, 8.16], [0.97, 7.57, 8.25], [1.81, 3.67, 8.25], [3.23, 6.16, 9.18], [5.11, 2.25, 9.18], [2.34, 1.47, 9.89], [0.44, 5.38, 9.89], [4.64, 0.03, 10.78], [3.71, 3.93, 10.78], [4.27, 5.82, 10.8], [4.07, 1.92, 10.8], [2.84, 6.1, 12.06], [5.51, 2.2, 12.06], [1.51, 4.0, 12.11], [1.27, 0.1, 12.11], [5.47, 5.78, 12.41], [2.87, 1.88, 12.41], [0.09, 0.25, 14.16], [2.69, 4.15, 14.16], [4.05, 2.03, 14.45], [4.29, 5.93, 14.45], [2.73, 7.74, 14.5], [0.06, 3.84, 14.5], [1.3, 0.18, 15.76], [1.48, 4.08, 15.76], [0.92, 6.01, 15.77], [1.86, 2.11, 15.77], [3.25, 4.61, 16.61], [5.09, 0.71, 16.61], [2.31, 7.71, 17.42], [0.47, 3.81, 17.42], [4.64, 6.32, 18.26], [3.7, 2.42, 18.26], [4.26, 4.35, 18.27], [4.08, 0.45, 18.27], [2.84, 4.59, 19.53], [5.51, 0.69, 19.53], [1.51, 2.49, 19.58], [1.27, 6.39, 19.58], [5.47, 4.27, 19.87], [2.87, 0.37, 19.87], [0.09, 6.54, 21.62], [2.69, 2.64, 21.62], [4.05, 0.52, 21.92], [4.29, 4.42, 21.92], [2.73, 6.23, 21.96], [0.06, 2.33, 21.96], [1.35, 6.44, 23.26], [1.53, 2.58, 23.25], [1.0, 4.51, 23.33], [1.74, 0.57, 23.36], [3.4, 3.2, 23.83], [5.54, 6.58, 24.75], [2.58, 6.32, 24.86], [0.1, 2.46, 24.81], [4.0, 4.53, 26.11], [3.72, 0.68, 25.6], [3.77, 2.62, 25.61], [4.15, 6.54, 26.32], [2.34, 2.62, 27.23], [5.36, 7.57, 27.76], [1.17, 0.68, 25.96], [1.08, 4.5, 25.93], [4.89, 2.45, 27.51], [2.5, 6.06, 27.61], [0.04, 9.62, 6.73], [2.74, 13.52, 6.73], [4.11, 11.38, 7.35], [4.24, 15.28, 7.35], [2.84, 9.35, 7.05], [5.5, 13.25, 7.05], [1.31, 9.51, 8.16], [1.47, 13.41, 8.16], [0.97, 15.37, 8.25], [1.81, 11.47, 8.25], [3.23, 13.95, 9.18], [5.11, 10.05, 9.18], [2.34, 9.27, 9.89], [0.44, 13.18, 9.89], [4.64, 7.83, 10.78], [3.71, 11.73, 10.78], [4.27, 13.62, 10.8], [4.07, 9.72, 10.8], [2.84, 13.9, 12.06], [5.51, 10.0, 12.06], [1.51, 11.8, 12.11], [1.27, 7.9, 12.11], [5.47, 13.58, 12.41], [2.87, 9.68, 12.41], [0.09, 8.05, 14.16], [2.69, 11.95, 14.16], [4.05, 9.83, 14.45], [4.29, 13.73, 14.45], [2.73, 15.54, 14.5], [0.06, 11.64, 14.5], [1.3, 7.98, 15.76], [1.48, 11.88, 15.76], [0.92, 13.81, 15.77], [1.86, 9.91, 15.77], [3.25, 12.41, 16.61], [5.09, 8.51, 16.61], [2.31, 15.51, 17.42], [0.47, 11.61, 17.42], [4.64, 14.11, 18.26], [3.7, 10.22, 18.26], [4.26, 12.15, 18.27], [4.08, 8.25, 18.27], [2.84, 12.39, 19.53], [5.51, 8.49, 19.53], [1.51, 10.29, 19.58], [1.27, 14.19, 19.58], [5.47, 12.07, 19.87], [2.87, 8.17, 19.87], [0.09, 14.34, 21.62], [2.69, 10.44, 21.62], [4.05, 8.32, 21.92], [4.29, 12.22, 21.92], [2.73, 14.03, 21.96], [0.06, 10.13, 21.96], [1.26, 14.24, 23.21], [1.49, 10.4, 23.17], [0.99, 12.28, 23.19], [1.73, 8.42, 23.33], [3.32, 10.72, 24.0], [5.19, 14.52, 24.34], [2.18, 14.0, 25.04], [0.56, 10.28, 24.92], [4.42, 12.38, 25.81], [4.01, 8.49, 25.61], [4.24, 10.4, 25.68], [3.93, 14.33, 25.93], [2.63, 10.47, 26.78], [5.35, 14.6, 27.3], [1.49, 8.29, 26.05], [1.15, 12.33, 26.67], [5.29, 10.25, 27.42], [2.7, 15.01, 27.63], [3.59, 7.43, 39.35], [4.58, 5.88, 36.89], [3.59, 7.44, 34.26], [4.59, 5.82, 31.5], [3.52, 7.44, 29.06], [3.59, 10.55, 39.35], [4.58, 9.0, 36.89], [3.59, 10.56, 34.26], [4.61, 9.03, 31.6], [3.54, 10.6, 28.75], [0.81, 8.99, 39.35], [1.8, 7.44, 36.89], [0.81, 9.0, 34.26], [1.73, 7.39, 31.63], [0.68, 9.15, 29.11], [3.59, 13.67, 39.35], [4.58, 12.12, 36.89], [3.59, 13.68, 34.26], [4.44, 12.09, 31.68], [3.85, 13.61, 28.89], [0.81, 12.11, 39.35], [1.8, 10.56, 36.89], [0.81, 12.12, 34.26], [1.89, 10.39, 31.78], [1.04, 12.18, 29.86], [3.59, 1.2, 39.35], [4.58, 15.24, 36.89], [3.59, 1.2, 34.26], [4.66, 15.24, 31.49], [3.66, 1.14, 28.75], [0.81, 15.23, 39.35], [1.8, 13.68, 36.89], [0.81, 15.24, 34.26], [1.92, 13.84, 31.85], [1.02, 15.05, 29.11], [3.59, 4.32, 39.35], [4.58, 2.76, 36.89], [3.59, 4.32, 34.26], [4.64, 2.77, 31.48], [3.71, 4.26, 28.34], [0.81, 2.76, 39.35], [1.8, 1.2, 36.89], [0.81, 2.76, 34.26], [1.9, 1.25, 31.6], [0.94, 2.68, 28.96], [0.81, 5.88, 39.35], [1.8, 4.32, 36.89], [0.81, 5.88, 34.26], [1.89, 4.34, 31.48], [0.77, 5.94, 28.93]], "relaxed_positions_A": [[0.04, 1.83, 6.73], [2.74, 5.72, 6.73], [4.11, 3.58, 7.35], [4.24, 7.48, 7.35], [2.84, 1.55, 7.05], [5.5, 5.45, 7.05], [1.31, 1.71, 8.16], [1.47, 5.61, 8.16], [0.97, 7.57, 8.25], [1.81, 3.67, 8.25], [3.23, 6.16, 9.18], [5.11, 2.25, 9.18], [2.34, 1.47, 9.89], [0.44, 5.38, 9.89], [4.64, 0.03, 10.78], [3.71, 3.93, 10.78], [4.27, 5.82, 10.8], [4.07, 1.92, 10.8], [2.84, 6.1, 12.06], [5.51, 2.2, 12.06], [1.51, 4.0, 12.11], [1.27, 0.1, 12.11], [5.47, 5.78, 12.41], [2.87, 1.88, 12.41], [0.09, 0.25, 14.16], [2.69, 4.15, 14.16], [4.05, 2.03, 14.45], [4.29, 5.93, 14.45], [2.73, 7.74, 14.5], [0.06, 3.84, 14.5], [1.3, 0.18, 15.76], [1.48, 4.08, 15.76], [0.92, 6.01, 15.77], [1.86, 2.11, 15.77], [3.25, 4.61, 16.61], [5.09, 0.71, 16.61], [2.31, 7.71, 17.42], [0.47, 3.81, 17.42], [4.64, 6.32, 18.26], [3.7, 2.42, 18.26], [4.26, 4.35, 18.27], [4.08, 0.45, 18.27], [2.84, 4.59, 19.53], [5.51, 0.69, 19.53], [1.51, 2.49, 19.58], [1.27, 6.39, 19.58], [5.47, 4.27, 19.87], [2.87, 0.37, 19.87], [0.09, 6.54, 21.62], [2.69, 2.64, 21.62], [4.05, 0.52, 21.92], [4.29, 4.42, 21.92], [2.73, 6.23, 21.96], [0.06, 2.33, 21.96], [1.34, 6.45, 23.27], [1.54, 2.61, 23.26], [0.95, 4.51, 23.31], [1.76, 0.57, 23.32], [3.37, 3.31, 23.82], [5.52, 6.58, 24.74], [2.58, 6.27, 24.83], [0.05, 2.43, 24.77], [3.99, 4.46, 26.18], [3.66, 0.66, 25.6], [3.75, 2.61, 25.59], [4.15, 6.49, 26.33], [2.25, 2.6, 27.2], [5.28, 7.51, 27.76], [1.17, 0.73, 25.95], [1.05, 4.48, 25.92], [4.79, 2.28, 27.48], [2.41, 6.01, 27.57], [0.04, 9.62, 6.73], [2.74, 13.52, 6.73], [4.11, 11.38, 7.35], [4.24, 15.28, 7.35], [2.84, 9.35, 7.05], [5.5, 13.25, 7.05], [1.31, 9.51, 8.16], [1.47, 13.41, 8.16], [0.97, 15.37, 8.25], [1.81, 11.47, 8.25], [3.23, 13.95, 9.18], [5.11, 10.05, 9.18], [2.34, 9.27, 9.89], [0.44, 13.18, 9.89], [4.64, 7.83, 10.78], [3.71, 11.73, 10.78], [4.27, 13.62, 10.8], [4.07, 9.72, 10.8], [2.84, 13.9, 12.06], [5.51, 10.0, 12.06], [1.51, 11.8, 12.11], [1.27, 7.9, 12.11], [5.47, 13.58, 12.41], [2.87, 9.68, 12.41], [0.09, 8.05, 14.16], [2.69, 11.95, 14.16], [4.05, 9.83, 14.45], [4.29, 13.73, 14.45], [2.73, 15.54, 14.5], [0.06, 11.64, 14.5], [1.3, 7.98, 15.76], [1.48, 11.88, 15.76], [0.92, 13.81, 15.77], [1.86, 9.91, 15.77], [3.25, 12.41, 16.61], [5.09, 8.51, 16.61], [2.31, 15.51, 17.42], [0.47, 11.61, 17.42], [4.64, 14.11, 18.26], [3.7, 10.22, 18.26], [4.26, 12.15, 18.27], [4.08, 8.25, 18.27], [2.84, 12.39, 19.53], [5.51, 8.49, 19.53], [1.51, 10.29, 19.58], [1.27, 14.19, 19.58], [5.47, 12.07, 19.87], [2.87, 8.17, 19.87], [0.09, 14.34, 21.62], [2.69, 10.44, 21.62], [4.05, 8.32, 21.92], [4.29, 12.22, 21.92], [2.73, 14.03, 21.96], [0.06, 10.13, 21.96], [1.27, 14.25, 23.19], [1.48, 10.39, 23.21], [0.96, 12.29, 23.2], [1.76, 8.42, 23.33], [3.27, 10.74, 24.1], [5.11, 14.53, 24.24], [2.19, 13.99, 24.94], [0.53, 10.27, 24.95], [4.31, 12.39, 25.92], [4.02, 8.48, 25.66], [4.21, 10.37, 25.78], [3.97, 14.33, 25.86], [2.58, 10.4, 26.87], [5.44, 14.61, 27.06], [1.49, 8.21, 26.08], [1.22, 12.34, 26.48], [5.22, 10.42, 27.62], [2.72, 14.64, 27.55], [3.37, 7.29, 39.37], [4.36, 5.74, 36.91], [3.38, 7.3, 34.28], [4.46, 5.62, 31.47], [3.43, 7.27, 29.12], [3.37, 10.41, 39.37], [4.36, 8.86, 36.91], [3.38, 10.42, 34.28], [4.41, 8.91, 31.67], [3.32, 10.43, 28.91], [0.59, 8.85, 39.37], [1.58, 7.3, 36.91], [0.6, 8.86, 34.28], [1.51, 7.28, 31.65], [0.53, 8.93, 29.15], [3.37, 13.53, 39.37], [4.36, 11.98, 36.91], [3.38, 13.54, 34.28], [4.24, 11.97, 31.76], [3.31, 13.41, 29.27], [0.59, 11.97, 39.37], [1.58, 10.42, 36.91], [0.6, 11.98, 34.28], [1.66, 10.34, 31.69], [0.54, 11.95, 29.57], [3.37, 1.05, 39.37], [4.36, 15.1, 36.91], [3.38, 1.06, 34.28], [4.42, 15.21, 31.47], [3.48, 1.01, 28.72], [0.59, 15.09, 39.37], [1.58, 13.54, 36.91], [0.6, 15.1, 34.28], [1.57, 13.64, 31.84], [0.74, 14.85, 29.04], [3.37, 4.17, 39.37], [4.36, 2.62, 36.91], [3.38, 4.18, 34.28], [4.34, 2.64, 31.38], [3.64, 4.14, 28.38], [0.59, 2.61, 39.37], [1.58, 1.06, 36.91], [0.6, 2.62, 34.28], [1.71, 1.06, 31.5], [0.78, 2.61, 28.99], [0.59, 5.73, 39.37], [1.58, 4.18, 36.91], [0.6, 5.74, 34.28], [1.74, 4.26, 31.46], [0.69, 5.82, 28.91]], "largest_force_eV_per_A": 0.077}, "notes_on_the_results": {"warnings": ["The Fermi level has reached r²SCAN's own conduction band, whose carriers hold it back, so the barriers are less sure. The edges are read just behind the relaxed atoms.", "The joined cell has rearranged, moving an atom of La in LaTaO₄ by 1.2 Å, and another search could end elsewhere."]}, "run_times": ["structure search with the learned potential PET-MAD and D3 (194 atoms): 362 s on 16 vCPUs (Intel Xeon).", "r²SCAN+rVV10 potentials and edges of a bulk crystal in our DFT code (24 atoms): 8 s on 16 vCPUs (AMD EPYC).", "HSE06 band edges of a bulk crystal in our DFT code (24 atoms): 14 s on 60 vCPUs (AMD EPYC).", "r²SCAN+rVV10 relaxation of a slab in our DFT code, 3 runs (50 to 194 atoms): 47 to 2,385 s each on 16 vCPUs (AMD EPYC, Intel Xeon).", "r²SCAN+rVV10 single point of a slab in our DFT code, 3 runs (50 to 194 atoms): 19 to 781 s each on 16 vCPUs (AMD EPYC)."]}